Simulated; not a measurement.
{"material": "P-3m1 HfSe₂(0001) on P-4m2 AlGaAs₂(112) [zincblende (110)]", "family": "junctions of semiconductors and insulators", "design": {"substrate": "AlGaAs2", "film": "HfSe2", "fit": 1}, "method": "One abrupt interface between two stoichiometric slabs in vacuum, at 0 K, with the film strained to the substrate. Indices are on the axes of each space group's standard setting. Each crystal was relaxed beforehand in r²SCAN+rVV10 in VASP. The learned potential PET-MAD ranked its faces and endings, and with D3 chose the arrangement, and but for magnetic metals and some other magnets set the film's thinning and inner displacements and each slab's far face, which DFT holds as they are. r²SCAN+rVV10 in our DFT code (PAW, 480 eV, dipole correction) relaxed up to 6 Å on each side of the interface, and the same atoms of each slab alone, for up to three pairs of endings. The values are those of the pair with the highest work of separation less the cost of its two cuts, which is the potential's less what the bare slabs gain in DFT. Band edges are those of the unstrained bulk crystals in HSE06, plus any spin–orbit shift from r²SCAN in VASP, lined up by the atoms' potentials in each slab's middle, and followed to the interface along any field there.", "check_against_measurements": {"summary": "The valence offsets were compared with published measurements on 103 pairs, whatever face was measured, and the conduction offsets on 40, many of them derived from measured gaps. They were 0.91 and 0.93 eV off (root mean square). Half of the valence offsets were within 0.38 eV, but 19 missed by over 1 eV, and the worst by 3.9 eV. Sorted afterwards, those with a face that is said to be made neutral by a partly filled plane, or with a warning of a field, did no better than predicting no change, and those with a gap of over 6 eV were about 1.2 eV off. The work and the dipole are unchecked. About a fifth of the library was added after this comparison: most of its magnets, ordered alloys and semimetals, every crystal of over 24 atoms, and those with Pr, Nd or a noble gas.", "properties": {"valence offset": {"bar": "missed, with a mean error in a change of 0.92 eV, against a bar of 0.35 and 1.76 for predicting no change", "least_change_taken_as_resolved": "0.95 eV"}, "conduction offset": {"bar": "missed, with a mean error in a change of 0.70 eV, against a bar of 0.35 and 1.42 for predicting no change", "least_change_taken_as_resolved": "0.95 eV"}}}, "warnings": ["AlGaAs₂ is a small ordered cell, which stands for a crystal whose mixed atoms are usually disordered. Its gap and band edges may differ from a random one's by a few tenths of an eV.", "Nothing tests how far the two crystals would react in time, or whether this interface could be grown. Other faces, endings or oxygen contents can give very different values."], "substrate": {"formula": "AlGaAs2", "space_group": "P-4m2", "lattice_lengths_A": [3.996, 3.996, 5.672], "face": "(112)", "cells_in_the_ending": 1, "outer_planes_before_relaxing": "AlGaAs₂, AlGaAs₂ at 2.0 Å", "on_the_relaxed_bare_face": "each element's outermost atom lies at a depth of 0.0 Å for As, 0.7 Å for Ga and 0.7 Å for Al", "hse06_gap_eV": 1.75, "r2scan_rvv10_gap_without_spin_orbit_coupling_eV": 1.46, "spin_orbit_coupling_included": true, "bare_ionisation_energy_eV": 5.47, "bare_electron_affinity_eV": 3.72}, "film": {"formula": "HfSe2", "space_group": "P-3m1", "lattice_lengths_A": [3.755, 3.755, 6.19], "face": "(0001)", "cells_in_the_ending": 1, "outer_planes_before_relaxing": "Se, Hf at 1.6 Å", "on_the_relaxed_bare_face": "each element's outermost atom lies at a depth of 0.0 Å for Se and 1.5 Å for Hf", "note": "The lattice lengths are the unstrained crystal's, and the bare levels the strained film's.", "hse06_gap_eV": 1.0, "r2scan_rvv10_gap_without_spin_orbit_coupling_eV": 0.78, "spin_orbit_coupling_included": true, "bare_ionisation_energy_eV": 5.9, "bare_electron_affinity_eV": 4.9}, "fit": "11 cells of HfSe₂(0001) on 3 of AlGaAs₂(112), with [5-4-10] along [20-1], in 135.7 Å² and 264 atoms; the film is strained by +3.7% and −2.6% in the plane and −0.5% along its normal", "values": {"valence_offset_eV": -0.38, "conduction_offset_eV": -1.13, "work_of_separation_J_per_m2": 0.23, "shortest_distance_across_A": 3.55, "interface_dipole_eV": 0.05, "alignment": "staggered (type II), with the lower conduction edge in HfSe₂ and the higher valence edge in AlGaAs₂"}, "standard_errors": {}, "definitions": {"valence_offset_eV": "The film's valence edge less the substrate's.", "conduction_offset_eV": "The film's conduction edge less the substrate's.", "work_of_separation_J_per_m2": "The energy to part the interface into two relaxed slabs, with the film still strained.", "shortest_distance_across_A": "The shortest distance between an atom of the substrate and one of the film.", "interface_dipole_eV": "How far joining raises the film's levels against the substrate's, from where a common vacuum level puts them."}, "search": ["the learned potential PET-MAD, with D3's dispersion, relaxed 32 placings, and has a work of separation of 0.22 J/m² for this one", "AlGaAs₂ ends, before relaxing and in one cell of its face, in AlGaAs₂, AlGaAs₂ at 2.0 Å", "HfSe₂ ends, before relaxing and in one cell of its face, in Se, Hf at 1.6 Å", "AlGaAs₂'s indices are on its ordered cell's axes, and its (112) is the (110) face of its parent zincblende"], "other_endings": [], "bonding": "shortest distance across 3.55 Å (Se–As, the film's atom first); contacts within 1.17 times their covalent radii and 0.7 Å of both atoms' shortest: none", "structure": {"cell_A": [[5.651, 8.007, 0.0], [-11.302, 8.007, 0.0], [0.0, 0.0, 60.48]], "symbols": "As Ga Al As As Ga Al As As Ga Al As As Ga Al As As Ga Al As As Ga Al As As Ga Al As As Ga Al As As Ga Al As As Ga Al As As Ga Al As As Ga Al As As Ga Al As As Ga Al As As Ga Al As As Ga Al As As Ga Al As As Ga Al As As Ga Al As As Ga Al As As Ga Al As As Ga Al As As Ga Al As As Ga Al As As Ga Al As As Ga Al As As Ga Al As As Ga Al As As Ga Al As As Ga Al As As Ga Al As As Ga Al As As Ga Al As Se Hf Se Se Hf Se Se Hf Se Se Hf Se Se Hf Se Se Hf Se Se Hf Se Se Hf Se Se Hf Se Se Hf Se Se Hf Se Se Hf Se Se Hf Se Se Hf Se Se Hf Se Se Hf Se Se Hf Se Se Hf Se Se Hf Se Se Hf Se Se Hf Se Se Hf Se Se Hf Se Se Hf Se Se Hf Se Se Hf Se Se Hf Se Se Hf Se Se Hf Se Se Hf Se Se Hf Se Se Hf Se Se Hf Se Se Hf Se Se Hf Se Se Hf Se Se Hf Se Se Hf Se Se Hf Se Se Hf Se Se Hf Se Se Hf Se Se Hf Se Se Hf Se", "substrate_atoms": 132, "positions_from_the_learned_potential_A": [[-1.61, 9.97, 7.61], [-6.07, 11.96, 8.3], [5.23, 7.97, 8.29], [-7.23, 5.96, 7.62], [-9.88, 7.96, 9.86], [-2.81, 9.96, 9.77], [-2.81, 13.97, 9.75], [-4.23, 11.97, 9.87], [-7.1, 5.95, 11.82], [-5.67, 15.96, 11.86], [-5.66, 11.97, 11.87], [-1.43, 9.97, 11.84], [-4.24, 11.96, 13.85], [-2.83, 13.96, 13.85], [-2.83, 9.96, 13.85], [-9.89, 7.96, 13.85], [-1.41, 9.96, 15.85], [-5.65, 11.97, 15.85], [-5.65, 15.97, 15.85], [-7.06, 5.96, 15.85], [-9.89, 7.97, 17.85], [-2.83, 9.97, 17.85], [-2.83, 13.97, 17.85], [-4.24, 11.98, 17.85], [-7.06, 5.97, 19.85], [-5.65, 15.98, 19.85], [-5.65, 11.98, 19.85], [-1.41, 9.98, 19.85], [-4.24, 11.99, 21.85], [-2.83, 13.99, 21.85], [-2.83, 9.99, 21.85], [-9.89, 7.99, 21.86], [-1.43, 9.97, 23.86], [-5.67, 11.98, 23.85], [-5.66, 15.98, 23.84], [-7.09, 5.99, 23.88], [-9.88, 7.97, 25.84], [-2.81, 9.98, 25.93], [-2.81, 13.97, 25.95], [-4.23, 11.98, 25.86], [-7.21, 5.96, 28.06], [-6.05, 7.97, 27.41], [-6.05, 11.97, 27.45], [-1.6, 9.96, 28.08], [-7.26, 9.97, 7.61], [-0.42, 3.95, 8.3], [-0.42, 7.97, 8.29], [4.07, 5.96, 7.62], [1.42, 7.96, 9.86], [-8.46, 9.96, 9.77], [2.84, 5.96, 9.75], [1.42, 3.96, 9.87], [-7.1, 13.96, 11.82], [-0.02, 7.95, 11.86], [-0.01, 3.96, 11.87], [-7.08, 9.97, 11.84], [1.41, 3.95, 13.85], [2.83, 5.95, 13.85], [-8.48, 9.96, 13.85], [1.41, 7.96, 13.85], [-7.06, 9.96, 15.85], [0.0, 3.96, 15.85], [-0.0, 7.96, 15.85], [-7.06, 13.97, 15.85], [1.41, 7.97, 17.85], [-8.48, 9.97, 17.85], [2.83, 5.97, 17.85], [1.41, 3.97, 17.85], [-7.06, 13.98, 19.85], [-0.0, 7.98, 19.85], [0.0, 3.97, 19.85], [-7.06, 9.98, 19.85], [1.41, 3.98, 21.85], [2.83, 5.98, 21.85], [-8.48, 9.99, 21.85], [1.41, 7.99, 21.86], [-7.08, 9.98, 23.86], [-0.01, 3.98, 23.85], [-0.01, 7.97, 23.83], [4.21, 5.98, 23.88], [1.43, 7.97, 25.82], [-8.46, 9.98, 25.94], [2.84, 5.96, 25.94], [1.41, 3.97, 25.86], [4.06, 5.98, 28.06], [5.23, 7.99, 27.42], [-0.42, 3.97, 27.44], [-7.24, 9.96, 28.09], [-1.61, 1.96, 7.61], [-0.42, 11.96, 8.3], [-6.07, 7.97, 8.29], [-1.58, 5.96, 7.62], [-4.23, 7.96, 9.86], [2.84, 9.96, 9.77], [-2.81, 5.96, 9.75], [-4.23, 3.96, 9.87], [-1.45, 5.95, 11.82], [-5.67, 7.95, 11.86], [-0.01, 11.97, 11.87], [-1.43, 1.96, 11.84], [-4.24, 3.95, 13.85], [-2.83, 5.95, 13.85], [2.83, 9.96, 13.85], [-4.24, 7.96, 13.85], [-1.41, 1.96, 15.85], [0.0, 11.97, 15.85], [-5.65, 7.96, 15.85], [-1.41, 5.96, 15.85], [-4.24, 7.97, 17.85], [2.83, 9.97, 17.85], [-2.83, 5.97, 17.85], [-4.24, 3.97, 17.85], [-1.41, 5.97, 19.85], [-5.65, 7.98, 19.85], [0.0, 11.98, 19.85], [-1.41, 1.97, 19.85], [-4.24, 3.98, 21.85], [-2.83, 5.98, 21.85], [2.83, 9.99, 21.85], [-4.24, 7.99, 21.86], [-1.43, 1.97, 23.86], [-0.02, 11.99, 23.84], [-5.66, 7.98, 23.84], [-1.44, 5.98, 23.87], [-4.22, 7.97, 25.82], [2.84, 9.98, 25.92], [-2.81, 5.97, 25.93], [-4.23, 3.97, 25.84], [-1.59, 5.98, 28.06], [-0.41, 7.98, 27.39], [-0.4, 11.96, 27.42], [-1.63, 1.97, 28.08], [1.48, 4.69, 52.87], [0.09, 6.37, 51.32], [-0.8, 4.4, 49.78], [1.38, 4.62, 46.68], [-0.01, 6.3, 45.14], [-0.89, 4.35, 43.59], [1.38, 4.62, 40.52], [-0.01, 6.3, 38.98], [-0.89, 4.35, 37.43], [1.32, 4.57, 34.34], [-0.07, 6.24, 32.8], [-0.94, 4.27, 31.25], [-9.31, 9.06, 52.87], [0.6, 2.73, 51.32], [-0.28, 0.76, 49.78], [-9.41, 8.99, 46.68], [0.5, 2.66, 45.14], [-0.37, 0.71, 43.59], [-9.41, 8.99, 40.52], [0.5, 2.66, 38.98], [-0.37, 0.71, 37.43], [-9.47, 8.93, 34.35], [0.44, 2.6, 32.81], [-0.43, 0.64, 31.25], [4.57, 6.87, 52.87], [3.17, 8.56, 51.32], [2.29, 6.58, 49.78], [4.46, 6.81, 46.68], [3.07, 8.49, 45.14], [2.2, 6.53, 43.59], [4.46, 6.81, 40.52], [3.07, 8.49, 38.98], [2.2, 6.53, 37.43], [4.4, 6.75, 34.32], [3.0, 8.42, 32.78], [2.12, 6.46, 31.24], [-5.71, 7.6, 52.87], [-7.1, 9.28, 51.32], [-7.99, 7.31, 49.78], [-5.81, 7.53, 46.68], [-7.2, 9.22, 45.14], [-8.08, 7.26, 43.59], [-5.81, 7.53, 40.52], [-7.2, 9.22, 38.98], [-8.08, 7.26, 37.43], [-5.86, 7.49, 34.33], [-7.27, 9.16, 32.81], [-8.14, 7.21, 31.27], [-3.14, 13.43, 52.87], [-4.54, 15.11, 51.32], [-5.42, 13.14, 49.78], [-3.24, 13.36, 46.68], [-4.63, 15.04, 45.14], [-5.51, 13.08, 43.59], [-3.24, 13.36, 40.52], [-4.63, 15.04, 38.98], [-5.51, 13.08, 37.43], [-3.3, 13.3, 34.34], [-4.69, 14.97, 32.8], [-5.57, 13.01, 31.24], [-6.22, 11.24, 52.87], [-7.62, 12.92, 51.32], [-8.5, 10.95, 49.78], [-6.32, 11.17, 46.68], [-7.72, 12.86, 45.14], [-8.59, 10.9, 43.59], [-6.32, 11.17, 40.52], [-7.72, 12.86, 38.98], [-8.59, 10.9, 37.43], [-6.38, 11.12, 34.33], [-7.79, 12.79, 32.8], [-8.67, 10.84, 31.26], [-2.11, 6.15, 52.87], [-3.51, 7.83, 51.32], [-4.39, 5.86, 49.78], [-2.21, 6.08, 46.68], [-3.61, 7.76, 45.14], [-4.48, 5.8, 43.59], [-2.21, 6.08, 40.52], [-3.61, 7.76, 38.98], [-4.48, 5.8, 37.43], [-2.28, 6.02, 34.31], [-3.67, 7.69, 32.77], [-4.56, 5.74, 31.22], [-5.2, 3.96, 52.87], [-6.59, 5.64, 51.32], [-1.82, 11.68, 49.78], [-5.3, 3.89, 46.68], [-6.69, 5.58, 45.14], [-1.91, 11.62, 43.59], [-5.3, 3.89, 40.52], [-6.69, 5.58, 38.98], [-1.91, 11.62, 37.43], [-5.35, 3.85, 34.33], [-6.75, 5.52, 32.81], [-1.98, 11.58, 31.26], [-2.63, 9.79, 52.87], [-4.02, 11.47, 51.32], [-4.91, 9.5, 49.78], [-2.73, 9.72, 46.68], [-4.12, 11.4, 45.14], [-5.0, 9.44, 43.59], [-2.73, 9.72, 40.52], [-4.12, 11.4, 38.98], [-5.0, 9.44, 37.43], [-2.79, 9.65, 34.33], [-4.18, 11.33, 32.8], [-5.07, 9.38, 31.23], [-1.6, 2.51, 52.87], [-2.99, 4.19, 51.32], [1.77, 10.22, 49.78], [-1.7, 2.44, 46.68], [-3.09, 4.12, 45.14], [1.68, 10.17, 43.59], [-1.7, 2.44, 40.52], [-3.09, 4.12, 38.98], [1.68, 10.17, 37.43], [-1.77, 2.38, 34.32], [-3.16, 4.05, 32.77], [1.61, 10.1, 31.22], [0.97, 8.33, 52.87], [-0.43, 10.01, 51.32], [-1.31, 8.04, 49.78], [0.87, 8.26, 46.68], [-0.52, 9.94, 45.14], [-1.4, 7.99, 43.59], [0.87, 8.26, 40.52], [-0.52, 9.94, 38.98], [-1.4, 7.99, 37.43], [0.81, 8.21, 34.33], [-0.59, 9.89, 32.8], [-1.46, 7.93, 31.25]], "relaxed_positions_A": [[-1.61, 9.97, 7.61], [-6.07, 11.96, 8.3], [5.23, 7.97, 8.29], [-7.23, 5.96, 7.62], [-9.88, 7.96, 9.86], [-2.81, 9.96, 9.77], [-2.81, 13.97, 9.75], [-4.23, 11.97, 9.87], [-7.1, 5.95, 11.82], [-5.67, 15.96, 11.86], [-5.66, 11.97, 11.87], [-1.43, 9.97, 11.84], [-4.24, 11.96, 13.85], [-2.83, 13.96, 13.85], [-2.83, 9.96, 13.85], [-9.89, 7.96, 13.85], [-1.41, 9.96, 15.85], [-5.65, 11.97, 15.85], [-5.65, 15.97, 15.85], [-7.06, 5.96, 15.85], [-9.89, 7.97, 17.85], [-2.83, 9.97, 17.85], [-2.83, 13.97, 17.85], [-4.24, 11.98, 17.85], [-7.06, 5.97, 19.85], [-5.65, 15.98, 19.85], [-5.65, 11.98, 19.85], [-1.41, 9.98, 19.85], [-4.24, 11.99, 21.85], [-2.83, 13.99, 21.85], [-2.83, 9.99, 21.85], [-9.89, 7.99, 21.86], [-1.43, 9.98, 23.87], [-5.66, 11.99, 23.84], [-5.66, 15.98, 23.84], [-7.09, 5.98, 23.88], [-9.88, 7.98, 25.85], [-2.8, 9.98, 25.92], [-2.8, 13.98, 25.95], [-4.23, 11.98, 25.85], [-7.21, 5.96, 28.07], [-6.04, 7.97, 27.42], [-6.05, 11.97, 27.44], [-1.6, 9.96, 28.08], [-7.26, 9.97, 7.61], [-0.42, 3.95, 8.3], [-0.42, 7.97, 8.29], [4.07, 5.96, 7.62], [1.42, 7.96, 9.86], [-8.46, 9.96, 9.77], [2.84, 5.96, 9.75], [1.42, 3.96, 9.87], [-7.1, 13.96, 11.82], [-0.02, 7.95, 11.86], [-0.01, 3.96, 11.87], [-7.08, 9.97, 11.84], [1.41, 3.95, 13.85], [2.83, 5.95, 13.85], [-8.48, 9.96, 13.85], [1.41, 7.96, 13.85], [-7.06, 9.96, 15.85], [0.0, 3.96, 15.85], [0.0, 7.96, 15.85], [-7.06, 13.97, 15.85], [1.41, 7.97, 17.85], [-8.48, 9.97, 17.85], [2.83, 5.97, 17.85], [1.41, 3.97, 17.85], [-7.06, 13.98, 19.85], [0.0, 7.98, 19.85], [0.0, 3.97, 19.85], [-7.06, 9.98, 19.85], [1.41, 3.98, 21.85], [2.83, 5.98, 21.85], [-8.48, 9.99, 21.85], [1.41, 7.99, 21.86], [-7.08, 9.98, 23.87], [-0.01, 3.98, 23.84], [-0.01, 7.98, 23.84], [4.21, 5.98, 23.88], [1.43, 7.98, 25.83], [-8.46, 9.98, 25.93], [2.84, 5.97, 25.94], [1.42, 3.97, 25.86], [4.07, 5.98, 28.07], [5.24, 7.99, 27.43], [-0.42, 3.97, 27.43], [-7.24, 9.96, 28.08], [-1.61, 1.96, 7.61], [-0.42, 11.96, 8.3], [-6.07, 7.97, 8.29], [-1.58, 5.96, 7.62], [-4.23, 7.96, 9.86], [2.84, 9.96, 9.77], [-2.81, 5.96, 9.75], [-4.23, 3.96, 9.87], [-1.45, 5.95, 11.82], [-5.67, 7.95, 11.86], [-0.01, 11.97, 11.87], [-1.43, 1.96, 11.84], [-4.24, 3.95, 13.85], [-2.83, 5.95, 13.85], [2.83, 9.96, 13.85], [-4.24, 7.96, 13.85], [-1.41, 1.96, 15.85], [0.0, 11.97, 15.85], [-5.65, 7.96, 15.85], [-1.41, 5.96, 15.85], [-4.24, 7.97, 17.85], [2.83, 9.97, 17.85], [-2.83, 5.97, 17.85], [-4.24, 3.97, 17.85], [-1.41, 5.97, 19.85], [-5.65, 7.98, 19.85], [0.0, 11.98, 19.85], [-1.41, 1.97, 19.85], [-4.24, 3.98, 21.85], [-2.83, 5.98, 21.85], [2.83, 9.99, 21.85], [-4.24, 7.99, 21.86], [-1.43, 1.97, 23.87], [-0.02, 11.99, 23.83], [-5.66, 7.98, 23.84], [-1.44, 5.98, 23.87], [-4.22, 7.97, 25.83], [2.85, 9.98, 25.92], [-2.8, 5.97, 25.94], [-4.23, 3.97, 25.84], [-1.59, 5.98, 28.07], [-0.4, 7.98, 27.41], [-0.4, 11.96, 27.42], [-1.62, 1.97, 28.09], [1.5, 4.71, 52.86], [0.11, 6.39, 51.32], [-0.78, 4.42, 49.78], [1.4, 4.64, 46.68], [0.01, 6.32, 45.13], [-0.87, 4.36, 43.59], [1.4, 4.64, 40.52], [0.01, 6.32, 38.98], [-0.87, 4.36, 37.43], [1.31, 4.57, 34.35], [-0.08, 6.24, 32.8], [-0.94, 4.28, 31.24], [-9.29, 9.08, 52.86], [0.62, 2.75, 51.32], [-0.26, 0.78, 49.78], [-9.39, 9.01, 46.68], [0.52, 2.68, 45.13], [-0.36, 0.72, 43.59], [-9.39, 9.01, 40.52], [0.52, 2.68, 38.98], [-0.36, 0.72, 37.43], [-9.47, 8.93, 34.36], [0.44, 2.6, 32.81], [-0.43, 0.64, 31.24], [4.58, 6.89, 52.86], [3.19, 8.57, 51.32], [2.3, 6.6, 49.78], [4.48, 6.82, 46.68], [3.09, 8.51, 45.13], [2.21, 6.55, 43.59], [4.48, 6.82, 40.52], [3.09, 8.51, 38.98], [2.21, 6.55, 37.43], [4.39, 6.75, 34.33], [3.0, 8.42, 32.77], [2.12, 6.46, 31.24], [-5.69, 7.62, 52.86], [-7.09, 9.3, 51.32], [-7.97, 7.33, 49.78], [-5.79, 7.55, 46.68], [-7.18, 9.23, 45.13], [-8.06, 7.28, 43.59], [-5.79, 7.55, 40.52], [-7.18, 9.23, 38.98], [-8.06, 7.28, 37.43], [-5.86, 7.48, 34.34], [-7.27, 9.16, 32.8], [-8.15, 7.21, 31.26], [-3.12, 13.44, 52.86], [-4.52, 15.12, 51.32], [-5.4, 13.15, 49.78], [-3.22, 13.37, 46.68], [-4.62, 15.06, 45.13], [-5.49, 13.1, 43.59], [-3.22, 13.37, 40.52], [-4.62, 15.06, 38.98], [-5.49, 13.1, 37.43], [-3.3, 13.3, 34.35], [-4.69, 14.97, 32.8], [-5.57, 13.01, 31.24], [-6.21, 11.26, 52.86], [-7.6, 12.94, 51.32], [-8.48, 10.97, 49.78], [-6.31, 11.19, 46.68], [-7.7, 12.87, 45.13], [-8.58, 10.91, 43.59], [-6.31, 11.19, 40.52], [-7.7, 12.87, 38.98], [-8.58, 10.91, 37.43], [-6.38, 11.12, 34.34], [-7.79, 12.79, 32.8], [-8.67, 10.84, 31.26], [-2.1, 6.16, 52.86], [-3.49, 7.85, 51.32], [-4.37, 5.87, 49.78], [-2.2, 6.1, 46.68], [-3.59, 7.78, 45.13], [-4.47, 5.82, 43.59], [-2.2, 6.1, 40.52], [-3.59, 7.78, 38.98], [-4.47, 5.82, 37.43], [-2.29, 6.01, 34.33], [-3.66, 7.7, 32.77], [-4.56, 5.74, 31.22], [-5.18, 3.98, 52.86], [-6.57, 5.66, 51.32], [-1.81, 11.7, 49.78], [-5.28, 3.91, 46.68], [-6.67, 5.59, 45.13], [-1.9, 11.64, 43.59], [-5.28, 3.91, 40.52], [-6.67, 5.59, 38.98], [-1.9, 11.64, 37.43], [-5.35, 3.84, 34.33], [-6.75, 5.52, 32.8], [-1.98, 11.57, 31.25], [-2.61, 9.8, 52.86], [-4.0, 11.48, 51.32], [-4.89, 9.51, 49.78], [-2.71, 9.74, 46.68], [-4.1, 11.42, 45.13], [-4.98, 9.46, 43.59], [-2.71, 9.74, 40.52], [-4.1, 11.42, 38.98], [-4.98, 9.46, 37.43], [-2.79, 9.65, 34.34], [-4.18, 11.34, 32.79], [-5.06, 9.38, 31.23], [-1.58, 2.53, 52.86], [-2.98, 4.21, 51.32], [1.79, 10.24, 49.78], [-1.68, 2.46, 46.68], [-3.07, 4.14, 45.13], [1.7, 10.19, 43.59], [-1.68, 2.46, 40.52], [-3.07, 4.14, 38.98], [1.7, 10.19, 37.43], [-1.78, 2.38, 34.33], [-3.16, 4.06, 32.77], [1.61, 10.1, 31.22], [0.99, 8.35, 52.86], [-0.41, 10.03, 51.32], [-1.29, 8.06, 49.78], [0.89, 8.28, 46.68], [-0.51, 9.96, 45.13], [-1.38, 8.0, 43.59], [0.89, 8.28, 40.52], [-0.51, 9.96, 38.98], [-1.38, 8.0, 37.43], [0.81, 8.21, 34.34], [-0.59, 9.89, 32.79], [-1.46, 7.92, 31.24]], "largest_force_eV_per_A": 0.015}, "run_times": ["structure search with the learned potential PET-MAD and D3 (264 atoms): 340 s on 16 vCPUs (AMD EPYC).", "r²SCAN+rVV10 potentials and edges of a bulk crystal in our DFT code, 2 runs (3 to 4 atoms): 3 to 7 s each on 16 vCPUs (AMD EPYC, Intel Xeon).", "HSE06 band edges of a bulk crystal in our DFT code, 2 runs (3 to 4 atoms): 6 to 9 s each on 16 vCPUs (AMD EPYC).", "r²SCAN+rVV10 relaxation of a slab in our DFT code (264 atoms): 712 s on 60 vCPUs (Intel Xeon).", "r²SCAN+rVV10 single point of a slab in our DFT code (264 atoms): 452 s on 60 vCPUs (Intel Xeon).", "r²SCAN+rVV10 relaxation of a slab in our DFT code, 2 runs (132 atoms): 248 to 511 s each on 16 vCPUs (Intel Xeon).", "r²SCAN+rVV10 single point of a slab in our DFT code, 2 runs (132 atoms): 163 to 382 s each on 16 vCPUs (Intel Xeon).", "r²SCAN+rVV10 relaxation of a slab in our DFT code, with no result as it stopped with an error, 2 runs: 508 to 639 s each on 16 vCPUs (Intel Xeon).", "r²SCAN+rVV10 single point of a slab in our DFT code, with no result as it stopped with an error, 2 runs: 411 to 430 s each on 16 vCPUs (Intel Xeon)."]}